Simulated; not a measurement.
{"material": "Im-3m Nb(110) on Pm-3m KMnF₃(110)", "family": "metals on semiconductors and insulators", "design": {"substrate": "KMnF3", "film": "Nb", "fit": 1}, "method": "One abrupt interface between two stoichiometric slabs in vacuum, at 0 K, with the film strained to the substrate. Indices are on the axes of each space group's standard setting. Each crystal was relaxed beforehand in r²SCAN+rVV10 in VASP. The learned potential PET-MAD ranked its faces and endings, and with D3 chose the arrangement, and but for magnetic metals and some other magnets set the film's thinning and inner displacements and each slab's far face, which DFT holds as they are. r²SCAN+rVV10 in our DFT code (PAW, 480 eV, dipole correction) relaxed up to 6 Å on each side of the interface, and the same atoms of each slab alone, for up to three pairs of endings. The values are those of the pair with the highest work of separation less the cost of its two cuts, which is the potential's less what the bare slabs gain in DFT. Band edges are those of the unstrained bulk crystals in HSE06, plus any spin–orbit shift from r²SCAN in VASP, lined up by the atoms' potentials in each slab's middle, and followed to the interface along any field there.", "check_against_measurements": {"summary": "The barriers were compared with published measurements on 249 pairs, whatever face was measured and with a pair's two barriers related by its measured gap, and were 0.45 eV off for electrons and 0.53 for holes (root mean square), with the largest misses on wide gaps. Their differences between two substrates under one metal beat predicting none, though for electrons only narrowly without the gaps of over 5 eV, but those between two metals on one substrate didn't: they were 0.44 eV off against 0.38, though 70% of those measured at 0.2 eV or more had the right sign. The works were compared with those of 62 pairs, mostly from liquid drops on ceramics or glass and then raised by 28% (the median by which the solid metals' calculated surface energies exceed their liquids' measured surface tensions), and were 0.76 J/m² too high on average, most of all on nitrides, SiC and diamond, and their differences were worse than predicting none (1.04 against 0.54 J/m²). The dipole is unchecked. Where two metals' barriers were calculated to differ by 0.65 eV or more, the measured difference was typically a third of that, so a ranking of metals is the calculation's, and may not hold in real contacts. The 25 electron barriers that were calculated at 0.6 eV or less, with 1.5 eV or more for holes, were 0.5 eV too low on average. About a fifth of the library was added after this comparison: most of its magnets, ordered alloys and semimetals, every crystal of over 24 atoms, and those with Pr, Nd or a noble gas. Eleven electron barriers with those metals, seven of them Cr's, were then 0.77 eV off, or 0.43 without Cr on BN, which was 2.2 eV too low. Three more were stopped unfinished.", "properties": {"electron barrier": {"bar": "missed, with an error in a change of substrate of 0.63 eV, against a bar of 0.40 and 1.31 for predicting no change", "least_change_taken_as_resolved": "0.65 eV"}, "hole barrier": {"bar": "missed, with an error in a change of substrate of 0.80 eV, against a bar of 0.40 and 1.71 for predicting no change", "least_change_taken_as_resolved": "0.8 eV"}}, "failed": {"a barrier's change between two metals on one substrate": "an error of 0.44 eV, against a bar of 0.40 and 0.38 for predicting no change", "work of separation": "an error in a change of 1.04 J/m², against a bar of 0.45 and 0.54 for predicting no change"}}, "known_limit": "Against measurements of liquid metals on crystals with a gap, this method's works of separation did worse than predicting no change. They are those of ideal, clean faces, and can be many times the measured ones, above all on diamond, SiC and nitrides. Our DFT code often warns that a k-mesh, which is shifted off Γ, lacks the crystal's symmetry. For 107 bulk crystals with that warning, the HSE06 gaps were within 0.1 eV of VASP's. Its effect on the slabs is untested.", "warnings": ["HSE06 can miss a magnet's gap by over 1 eV. It makes those of iron(III)'s and chromium(III)'s oxides too wide, and those of manganese(II)'s compounds too narrow.", "Nothing tests how far the two crystals would react in time, or whether this interface could be grown. Other faces, endings or oxygen contents can give very different values."], "caution": "Some of these results are doubtful; see the notes after them.", "substrate": {"formula": "KMnF3", "space_group": "Pm-3m", "lattice_lengths_A": [4.153, 4.153, 4.153], "face": "(110)", "cells_in_the_ending": 1, "outer_planes_before_relaxing": "F₂, K₂Mn₂F₂ at 1.5 Å, F₄ at 2.9 Å (the cut goes through a plane of F₄, and leaves it partly filled, with F₂)", "on_the_relaxed_bare_face": "each element's outermost atom lies at a depth of 0.0 Å for F, 1.0 Å for K and 1.1 Å for Mn", "space_group_note": "The group is that without the spins. The cell was relaxed in a magnetic order of lower symmetry.", "hse06_gap_eV": 5.08, "r2scan_rvv10_gap_without_spin_orbit_coupling_eV": 3.21, "spin_orbit_coupling_included": false, "bare_ionisation_energy_eV": 6.68, "bare_electron_affinity_eV": 1.6}, "film": {"formula": "Nb", "space_group": "Im-3m", "lattice_lengths_A": [3.294, 3.294, 3.294], "face": "(110)", "cells_in_the_ending": 1, "outer_planes_before_relaxing": "Nb, Nb at 2.3 Å", "note": "The lattice lengths are the unstrained crystal's, and the bare levels the strained film's.", "bare_work_function_eV": 4.59}, "fit": "6 cells of Nb(110) on 1 of KMnF₃(110), with [1-1-1] along [1-10], in 48.8 Å² and 100 atoms; the film is strained by +2.9% and +2.9% in the plane and −4.3% along its normal", "values": {"electron_barrier_eV": 1.49, "hole_barrier_eV": 3.59, "work_of_separation_J_per_m2": 1.18, "shortest_distance_across_A": 2.18, "interface_dipole_eV": 1.51}, "standard_errors": {}, "definitions": {"electron_barrier_eV": "The substrate's conduction edge less the Fermi level.", "hole_barrier_eV": "The Fermi level less the substrate's valence edge.", "work_of_separation_J_per_m2": "The energy to part the interface into two relaxed slabs, with the film still strained.", "shortest_distance_across_A": "The shortest distance between an atom of the substrate and one of the film.", "interface_dipole_eV": "How far joining raises the film's levels against the substrate's, from where a common vacuum level puts them."}, "search": ["the learned potential PET-MAD, with D3's dispersion, relaxed 32 placings, and has a work of separation of 1.84 J/m² for this one", "KMnF₃ ends, before relaxing and in one cell of its face, in F₂, K₂Mn₂F₂ at 1.5 Å, F₄ at 2.9 Å (the cut goes through a plane of F₄, and leaves it partly filled, with F₂)", "the potential has no spin, and was given Zn in place of Mn"], "other_endings": [], "bonding": "shortest distance across 2.18 Å (Nb–F, the film's atom first); contacts within 1.17 times their covalent radii and 0.7 Å of both atoms' shortest: Nb–F 14.4 per nm² at 2.18–2.28 Å, Nb–Mn 4.1 per nm² at 3.12–3.30 Å", "magnetism": ["bulk KMnF₃ is antiferromagnetic, with 4.6 µB on Mn, which came lowest from 4 collinear starts in VASP's r²SCAN before it was relaxed, by 16 meV for each magnetic atom; longer and non-collinear orders weren't tried, and the real crystal's may differ", "in our DFT code's spheres, which differ from VASP's, its magnetic atoms nearest the interface have 4.0 µB on Mn, against 4.0 µB on Mn at the bare face; inside the slab they have 4.2 µB on Mn", "KMnF₃'s cells are counted as magnetic ones, and its slab's moments needn't cancel", "with spins started as in the bulk, the joined cell has 0.4 µB, and its parts 0.0"], "moments_of_the_structures_atoms_bohr_magnetons": [0.06, -0.06, 0.0, 3.84, 0.0, 0.0, -3.84, 0.0, 0.0, -0.01, -0.0, 0.01, 0.0, 4.07, -0.0, -0.0, -4.07, 0.0, -0.0, -0.0, 0.0, 0.0, 0.0, 4.17, 0.0, -0.0, -4.17, -0.0, 0.0, -0.0, -0.0, 0.0, 0.0, 4.17, 0.0, 0.0, -4.17, 0.0, 0.0, 0.0, -0.0, -0.0, -0.0, 4.17, -0.0, 0.0, -4.17, -0.0, 0.0, -0.0, 0.0, 0.0, 0.0, 4.15, 0.0, 0.0, -4.17, -0.0, -0.01, -0.01, 0.01, 0.01, 0.0, 4.01, 0.0, 0.0, -3.95, 0.0, -0.0, 0.01, -0.01, 0.0, -0.01, 0.02, -0.06, 0.01, 0.0, 0.01, 0.01, 0.0, 0.01, 0.0, -0.0, 0.01, 0.08, 0.01, -0.0, -0.01, -0.01, -0.01, 0.01, -0.0, 0.01, -0.03, 0.03, -0.02, 0.0, 0.0, 0.0, 0.03], "structure": {"cell_A": [[5.873, 0.0, 0.0], [0.0, 8.306, 0.0], [0.0, 0.0, 43.2]], "symbols": "F F K Mn F K Mn F F F F F K Mn F K Mn F F F F F K Mn F K Mn F F F F F K Mn F K Mn F F F F F K Mn F K Mn F F F F F K Mn F K Mn F F F F F K Mn F K Mn F F F Nb Nb Nb Nb Nb Nb Nb Nb Nb Nb Nb Nb Nb Nb Nb Nb Nb Nb Nb Nb Nb Nb Nb Nb Nb Nb Nb Nb Nb Nb", "substrate_atoms": 70, "positions_from_the_learned_potential_A": [[4.47, 4.15, 6.59], [4.47, 0.0, 6.59], [3.18, 2.08, 7.64], [5.87, 4.15, 7.83], [0.25, 6.23, 7.82], [3.18, 6.23, 7.64], [5.87, 0.0, 7.83], [0.25, 2.08, 7.82], [1.65, 8.31, 8.92], [4.54, 0.0, 9.32], [1.65, 4.15, 8.92], [4.54, 4.15, 9.32], [0.04, 6.23, 10.57], [2.94, 0.0, 10.52], [2.9, 2.08, 10.53], [0.04, 2.08, 10.57], [2.94, 4.15, 10.52], [2.9, 6.23, 10.53], [4.4, 4.15, 11.91], [1.47, 4.15, 11.91], [4.4, 0.0, 11.91], [1.47, 0.0, 11.91], [2.94, 2.08, 13.38], [0.0, 4.15, 13.38], [0.0, 6.23, 13.38], [2.94, 6.23, 13.38], [0.0, 0.0, 13.38], [0.0, 2.08, 13.38], [1.47, 0.0, 14.85], [4.4, 0.0, 14.85], [1.47, 4.15, 14.85], [4.4, 4.15, 14.85], [0.0, 6.23, 16.32], [2.94, 0.0, 16.32], [2.94, 2.08, 16.32], [0.0, 2.08, 16.32], [2.94, 4.15, 16.32], [2.94, 6.23, 16.32], [4.4, 4.15, 17.79], [1.47, 4.15, 17.79], [4.4, 0.0, 17.79], [1.47, 0.0, 17.79], [2.94, 2.08, 19.25], [0.0, 4.15, 19.25], [0.0, 6.23, 19.25], [2.94, 6.23, 19.25], [0.0, 0.0, 19.25], [0.0, 2.08, 19.25], [1.47, 0.0, 20.72], [4.4, 0.0, 20.72], [1.47, 4.15, 20.72], [4.4, 4.15, 20.72], [0.02, 6.22, 21.97], [2.93, 0.02, 22.06], [2.93, 2.08, 21.99], [5.83, 2.08, 22.0], [2.94, 4.14, 22.08], [2.96, 6.23, 21.98], [4.33, 4.04, 23.62], [1.42, 4.1, 23.54], [4.35, 0.12, 23.63], [1.44, 0.04, 23.51], [2.65, 2.04, 24.49], [0.03, 4.3, 25.19], [0.03, 6.24, 24.6], [2.92, 6.28, 24.42], [5.79, 8.16, 25.2], [3.91, 2.4, 26.5], [2.85, 7.98, 26.36], [2.68, 4.78, 26.34], [5.23, 3.34, 36.61], [4.25, 4.72, 34.47], [5.23, 3.34, 32.21], [4.25, 4.71, 29.95], [5.34, 3.37, 27.83], [0.34, 6.11, 36.61], [5.23, 7.49, 34.47], [0.33, 6.11, 32.21], [5.23, 7.48, 29.95], [0.16, 6.1, 27.73], [1.32, 0.57, 36.61], [0.34, 1.96, 34.47], [1.31, 0.57, 32.21], [0.35, 1.95, 29.96], [1.28, 0.46, 27.73], [2.3, 3.34, 36.61], [1.31, 4.72, 34.47], [2.29, 3.34, 32.21], [1.31, 4.74, 29.93], [2.19, 3.25, 27.8], [3.28, 6.11, 36.61], [2.29, 7.49, 34.47], [3.27, 6.11, 32.21], [2.3, 7.5, 29.94], [3.36, 6.16, 27.83], [4.25, 0.57, 36.61], [3.27, 1.96, 34.47], [4.25, 0.57, 32.21], [3.27, 1.93, 29.98], [4.35, 0.61, 27.72]], "relaxed_positions_A": [[4.47, 4.15, 6.59], [4.47, 0.0, 6.59], [3.18, 2.08, 7.64], [5.87, 4.15, 7.83], [0.25, 6.23, 7.82], [3.18, 6.23, 7.64], [5.87, 0.0, 7.83], [0.25, 2.08, 7.82], [1.65, 8.31, 8.92], [4.54, 0.0, 9.32], [1.65, 4.15, 8.92], [4.54, 4.15, 9.32], [0.04, 6.23, 10.57], [2.94, 0.0, 10.52], [2.9, 2.08, 10.53], [0.04, 2.08, 10.57], [2.94, 4.15, 10.52], [2.9, 6.23, 10.53], [4.4, 4.15, 11.91], [1.47, 4.15, 11.91], [4.4, 0.0, 11.91], [1.47, 0.0, 11.91], [2.94, 2.08, 13.38], [0.0, 4.15, 13.38], [0.0, 6.23, 13.38], [2.94, 6.23, 13.38], [0.0, 0.0, 13.38], [0.0, 2.08, 13.38], [1.47, 0.0, 14.85], [4.4, 0.0, 14.85], [1.47, 4.15, 14.85], [4.4, 4.15, 14.85], [0.0, 6.23, 16.32], [2.94, 0.0, 16.32], [2.94, 2.08, 16.32], [0.0, 2.08, 16.32], [2.94, 4.15, 16.32], [2.94, 6.23, 16.32], [4.4, 4.15, 17.79], [1.47, 4.15, 17.79], [4.4, 0.0, 17.79], [1.47, 0.0, 17.79], [2.94, 2.08, 19.25], [0.0, 4.15, 19.25], [0.0, 6.23, 19.25], [2.94, 6.23, 19.25], [0.0, 0.0, 19.25], [0.0, 2.08, 19.25], [1.47, 0.0, 20.72], [4.4, 0.0, 20.72], [1.47, 4.15, 20.72], [4.4, 4.15, 20.72], [0.01, 6.23, 22.01], [2.93, 0.03, 22.2], [2.93, 2.09, 22.01], [5.83, 2.08, 22.17], [2.94, 4.15, 22.22], [2.96, 6.24, 22.08], [4.39, 4.0, 23.76], [1.37, 4.06, 23.63], [4.38, 0.16, 23.75], [1.35, 0.11, 23.64], [2.68, 2.09, 24.65], [-0.01, 4.36, 25.35], [0.02, 6.22, 24.52], [2.88, 6.4, 24.64], [5.79, 8.06, 25.39], [3.91, 2.34, 26.68], [2.77, 8.39, 26.32], [2.73, 4.68, 26.35], [5.24, 3.28, 36.79], [4.26, 4.67, 34.65], [5.23, 3.28, 32.39], [4.27, 4.66, 30.16], [5.39, 3.23, 28.01], [0.34, 6.05, 36.79], [5.23, 7.44, 34.65], [0.34, 6.05, 32.39], [5.25, 7.42, 30.16], [0.24, 6.04, 27.97], [1.32, 0.51, 36.79], [0.34, 1.9, 34.65], [1.32, 0.51, 32.39], [0.36, 1.88, 30.18], [1.29, 0.48, 27.92], [2.3, 3.28, 36.79], [1.32, 4.67, 34.65], [2.29, 3.28, 32.39], [1.32, 4.66, 30.17], [2.27, 3.26, 27.96], [3.28, 6.05, 36.79], [2.3, 7.44, 34.65], [3.27, 6.05, 32.39], [2.32, 7.42, 30.15], [3.37, 5.99, 28.0], [4.26, 0.51, 36.79], [3.28, 1.9, 34.65], [4.25, 0.51, 32.39], [3.28, 1.87, 30.2], [4.3, 0.46, 27.91]], "largest_force_eV_per_A": 0.062}, "notes_on_the_results": {"warnings": ["KMnF₃'s bare levels, and so the dipole, are those of its partly filled plane, and may be far from a real surface's. So may the line-up, where the crystals hardly bond.", "The joined cell has rearranged, moving an atom of F in KMnF₃ by 2.5 Å, and another search could end elsewhere.", "The crystals have begun to react or mix, and the values include that. These atoms have lost at least half of their shortest bonds to their own crystal, and are bonded to the other: 3 F of KMnF₃ (from Mn to Nb).", "Alone, the slab of KMnF₃ has rearranged, moving an atom of F by 2.9 Å. Its bare levels are that slab's, and the work is measured against it."]}, "run_times": ["structure search with the learned potential PET-MAD and D3 (100 atoms): 244 s on 16 vCPUs (AMD EPYC).", "r²SCAN+rVV10 potentials and edges of a bulk crystal in our DFT code (10 atoms): 7 s on 16 vCPUs (AMD EPYC).", "HSE06 band edges of a bulk crystal in our DFT code (10 atoms): 36 s on 16 vCPUs (Intel Xeon).", "r²SCAN+rVV10 relaxation of a slab in our DFT code, 3 runs (30 to 100 atoms): 42 to 1,821 s each on 16 vCPUs (Intel Xeon).", "r²SCAN+rVV10 single point of a slab in our DFT code (100 atoms): 243 s on 60 vCPUs (AMD EPYC).", "r²SCAN+rVV10 single point of a slab in our DFT code, 2 runs (30 to 70 atoms): 43 to 126 s each on 16 vCPUs (AMD EPYC, Intel Xeon)."]}